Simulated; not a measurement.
{"formula": "Y2In3Ge3", "space_group": "Pmmm", "property": "Bader charges", "method": {"name": "r²SCAN, with Bader's analysis of the density", "program": "our DFT code", "known_error": "In our tests on over 100 crystals, our DFT code's and VASP's mean charges of an element differed by 0.01 e in the median, and by about 0.3 e at most, in perchlorates, where our DFT code's match a calculation with all the electrons."}, "notes": ["Sites are numbered by element in the order of the structure's list, and are given only where an element's atoms differ by 0.05 e or more.", "A Bader charge is not an oxidation state: in a salt it's usually smaller, and in an alloy it also counts how the atoms share the space.", "Our own script averages the atoms' charges, and gives any maximum of the density on a bond between two like atoms of a non-metal or metalloid to those atoms.", "Electrons between the atoms, as in an electride, count as an atom's unless the density has a maximum there."], "structure": {"cell": {"a": 4.457, "b": 4.71, "c": 8.473}, "sites": [["Y", "2q", 0, 0, 0.2636], ["In", "1e", 0, 0.5, 0], ["In", "2t", 0.5, 0.5, 0.2585], ["Ge", "1b", 0.5, 0, 0], ["Ge", "1d", 0.5, 0, 0.5], ["Ge", "1g", 0, 0.5, 0.5]], "relaxed_in": "r²SCAN", "starting_structure": "a guess, made by putting other elements into a known structure and scaling its cell"}, "values": {"mean_charges_e": {"Y": 1.56, "In": -0.21, "Ge": -0.83}, "charges_of_unlike_sites_e": {"In1": -0.32, "In2": -0.15, "Ge1": -0.87, "Ge2": -0.86, "Ge3": -0.76}, "mean_basin_volumes_Å3": {"Y": 16.1, "In": 24.1, "Ge": 24.5}}, "ground_state": {"method": "r²SCAN", "program": "our DFT code", "energy_above_hull_meV_per_atom": 80, "magnetic_order": "none"}, "run_times": {"this_property": ["Our DFT code, r²SCAN single point with Bader charges (8 atoms, 500 k-points): 23 s on 4 vCPUs (AMD EPYC)."]}}